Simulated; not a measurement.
{"series": "Thermal ALD from Rh(hfac)(CO)2 and O3 and then H2", "what_changes": "the film or its face", "about": "These values are gathered from the members' own records, and the series may have further members that aren't given here. A pair of members is compared in the methods that have both. The methods disagree on it if two put it in opposite orders, each by more than any stated margin, and it's otherwise too close to tell if one is within that margin. Signs are counted likewise. A percentage is null where the mean size is within the margin. Agreement between methods doesn't show that they're right.", "quantities": [{"quantity": "the lowest temperature at which the film grows, limited or not, in K", "methods_and_checks": ["Our own mean-field simulations of thermal ALD on one face of the film, every 25 °C from 50 to 650 °C, with rate constants from plane-wave DFT: rev-vdW-DF2's structures and vibrations, and each functional's single points. Doses are 10 Pa of the precursor for 2 s and 100 Pa of each co-reactant for 10 s. optB88-vdW is close kin to rev-vdW-DF2, and RPBE has no dispersion, which can give a molecule a false barrier to landing. The model has only the film's own surface and buries free carbon only where a quantity says so, so it can miss the decomposition that ends a real window. It assumes that by-products never return, so that an uphill cycle can run, that a dose of Si or B limits itself, and that just one layer of a compound film can react in a cycle, and mixes freely. It also assumes that H and a co-reactant's own species don't crowd the precursor's, though in DFT's layers they do. Many windows rest on that, so a note gives rev-vdW-DF2's value with shared crowding where it differs. Each cycle has its own list of steps, whose choice can change a carbon-bearing precursor's growth hundreds of times, and decide whether there is any. A full layer can jam, since a step's products need their whole size in it, which can give a false lack of growth. Growth can be very sensitive to those sizes: making one residue 7% smaller cut one cycle's a hundredfold, and giving fragments that differ only in H their own sizes, in place of one, moved some onsets by over 200 K, in several functionals alike. Growth counts as the film's where it's near its composition, the precursor doesn't go on depositing with its residues, and no one foreign solid stays favoured, with over one atom a nm² of its foreign elements on the face, through all the doses (in unlimited growth, the precursor's) of the last cycle, or of most of the last ones where they swing. One usually is after some dose, so a real film may be impure. Growth doesn't count as self-limited where a longer dose of the precursor, or of a co-reactant with Al or Zn, was found to raise the deposit steeply, to several layers. All four functionals put every checked deposition from a halide, a carbonyl or RuO4 too far uphill, by about half of its enthalpy's mean size, so a lack of growth, or etching, may be false even where they agree. This model missed our pass mark against published processes (70% of each outcome right, and temperatures within 50 K, better than guessing their median and 75% in order). So did an earlier version, whose cases guided its changes. It ran at its own doses, on flat faces, and is fitted to no case, but wasn't built blind to any. Growth counted, self-limited or not, at any temperature that the paper tried, unless one foreign solid stayed favoured. The figures are rev-vdW-DF2's. Its new cases are too few for a pass. Of 6 processes that grew the metal, it grew it in 3, but all of those are just old cases with one more dose. In 6 that grew an oxide or a nitride, it grew no metal, but nothing else either. For 7 precursors, its temperatures of decomposition were a mean 219 K from the published ones (42% of the absolute temperature; +162 K with its sign), or 120 K (23%; +40 K) if their carbon can become graphite, against 85 K for guessing their median. Many of the published ones are only upper bounds, and one is disputed. On the old cases, which are no test of the changes, it grew the metal in 19 of the 24 that did (RPBE in 4, and rev-vdW-DF2 in 2 if every adsorbate crowds every other), and wrongly in 3 of the 11 that didn't. It was off by 78 K (16%; +58 K) in 18 lowest reported temperatures of growth, against 47 K for guessing, and by 267 K (50%; +255 K) in 8 of decomposition, or 126 K (24%; +37 K) with graphite, against 86 K. Temperatures outside 50 to 650 °C count as those ends, and without graphite 9 of the 15 precursors didn't decompose below 650 °C. Most of the processes that grew the metal burn the ligands of Ru, Rh or Ir, and none confirms the model's growth from a chloride, or of a silicide or an aluminide. The model also missed our pass mark on published processes for Co, Cu, Ni, Pt, W and four nitrides, with no silicide or aluminide among them. They were listed beforehand, but the model was then changed after runs on closely related cycles, and a few weren't calculated. In rev-vdW-DF2 it grew the metal in 13 of 15 that did (7 if every adsorbate crowds every other, and 4 in RPBE), though two of those were only a Cu precursor's own decomposition. The count stayed at 13 until more of nitrogen's steps were added, which made it 14, but that came after these results had been seen, so the gain is no test. It grew the metal in just 2 of 12 more that had been set aside as poorer tests. It grew a conducting nitride in 2 of 10 that did, and only from 450 °C. Of 28 that gave an oxide, another nitride or nothing, it wrongly grew the conductor in 11 (4 with that crowding), and nothing in 14. With O₂ or O₃ as the only co-reactant, all 12 processes of Co, Cu, Ni and W really gave oxides, but it gave the metal in 7. It was off by a mean 122 K (23% of the absolute temperature; +89 K with its sign) in 11 lowest reported temperatures of growth, most of all on the nitrides, against 79 K for guessing their median. In 11 temperatures of decomposition, many only bounds and none on Cu or Ni, it was off by 264 K (51%; +264 K), or 135 K (26%; +84 K) with graphite, against 66 K. Those figures count as 650 °C the 2 that didn't grow below that, and the 7 that didn't decompose (1 with graphite)."], "members": [{"member": "Rh(100)", "note": "Perhaps lower in rev-vdW-DF2, r²SCAN+rVV10 and optB88-vdW. With shared crowding, 373 K. At 225 °C rev-vdW-DF2 favours solid RhO2 after O3, by 0.50 eV an atom. The model keeps such atoms on top, for another dose to remove, so a real film may be less pure, or that solid. The precursor's carbon has no sink in the model's main runs, so any that stays shuts the face, and limits the growth by assumption. A lack of deposition by the precursor alone, or a window's upper end, is therefore no sign that it's stable. In the other limit, if its carbon can also become graphite with no barrier, which may be too easy, the precursor alone still stops up to 650 °C in rev-vdW-DF2. Other residues, or fragments that don't reach bare C, can still shut the face, so that is no sign of stability either. RhO2 leaves as fast as its vapour pressure in the model allows at 350 to 450 °C in RPBE. That rate is an upper bound, and the pressure can be several powers of ten off, so any etching, onset or end of growth there is unsure. At 150 to 200 and 250 °C in rev-vdW-DF2; 50 and 200 °C in r²SCAN+rVV10; 175 to 250 °C in optB88-vdW the cycles don't settle, but swing, and their mean is given. Such swings need the model's uniform layer, and may not be real. Up to 400 °C the film is etched as RhO2 in only some functionals (400 °C in RPBE), so that may be their error. At 400 °C that gas's vapour pressure is about 1e-16 Pa in rev-vdW-DF2, 1e-21 Pa in r²SCAN+rVV10, 1e-17 Pa in optB88-vdW and 1e-4 Pa in RPBE. Near or below the simulated amounts of O*, DFT's layers rebuild the face or react, so their saturation is unsure, and a real face may go on reacting.", "rev-vdW-DF2": 323.0, "r²SCAN+rVV10": 323.0, "optB88-vdW": 323.0, "RPBE": 398.0}, {"member": "Rh(111)", "note": "Perhaps lower in rev-vdW-DF2. With shared crowding, 548 K. At 225 °C rev-vdW-DF2 favours solid C after Rh(hfac)(CO)2, by 0.74 eV an atom; and RhO2 after O3, by 1.27 eV an atom. The model keeps such atoms on top, for another dose to remove, so a real film may be less pure, or that solid. The precursor's carbon has no sink in the model's main runs, so any that stays shuts the face, and limits the growth by assumption. A lack of deposition by the precursor alone, or a window's upper end, is therefore no sign that it's stable. In the other limit, if its carbon can also become graphite with no barrier, which may be too easy, the precursor alone still stops up to 650 °C in rev-vdW-DF2. Other residues, or fragments that don't reach bare C, can still shut the face, so that is no sign of stability either.", "rev-vdW-DF2": 323.0, "r²SCAN+rVV10": 348.0, "optB88-vdW": 373.0, "RPBE": 373.0}, {"member": "Rh(211)", "note": "With shared crowding, 523 K. At 275 °C rev-vdW-DF2 favours solid C after Rh(hfac)(CO)2, by 0.69 eV an atom; and RhO2 after O3, by 1.03 eV an atom. The model keeps such atoms on top, for another dose to remove, so a real film may be less pure, or that solid. In the model all sites are alike, and each fragment and top has the best place that was found, so on this face every site can act as the step's edge, and the terraces have no paths of their own. As the precursor lands, a ligand already lets go of much of its hold on the metal, so its binding includes that, and its first barriers aren't those of the whole molecule. Whether a search finds such a form is partly chance, and can make similar precursors' binding differ by over 2 eV. The precursor's carbon has no sink in the model's main runs, so any that stays shuts the face, and limits the growth by assumption. A lack of deposition by the precursor alone, or a window's upper end, is therefore no sign that it's stable. In the other limit, if its carbon can also become graphite with no barrier, which may be too easy, the precursor alone still stops up to 650 °C in rev-vdW-DF2. Other residues, or fragments that don't reach bare C, can still shut the face, so that is no sign of stability either. RhO2 leaves as fast as its vapour pressure in the model allows at 375 to 650 °C in RPBE. That rate is an upper bound, and the pressure can be several powers of ten off, so any etching, onset or end of growth there is unsure. At 175 °C in optB88-vdW the cycles don't settle, but swing, and their mean is given. Such swings need the model's uniform layer, and may not be real. Up to 400 °C the film is etched as RhO2 in only some functionals (400 °C in RPBE), so that may be their error. At 400 °C that gas's vapour pressure is about 1e-16 Pa in rev-vdW-DF2, 1e-21 Pa in r²SCAN+rVV10, 1e-17 Pa in optB88-vdW and 1e-4 Pa in RPBE. Near or below the simulated amounts of O*, DFT's layers rebuild the face or react, so their saturation is unsure, and a real face may go on reacting.", "rev-vdW-DF2": 423.0, "r²SCAN+rVV10": 373.0, "optB88-vdW": 423.0, "RPBE": 548.0}], "agreement": {"margin": 25.0, "all methods but RPBE": {"on_each_member's_sign": {"agree": 3, "disagree": 0}, "on_each_pair's_order": {"agree": 1, "disagree": 0, "too_close_to_tell": 2}}, "all methods": {"on_each_member's_sign": {"agree": 3, "disagree": 0}, "on_each_pair's_order": {"agree": 1, "disagree": 0, "too_close_to_tell": 2}}, "r²SCAN+rVV10 against rev-vdW-DF2": {"on_each_member's_sign": {"agree": 3, "disagree": 0}, "on_each_pair's_order": {"agree": 1, "disagree": 0, "too_close_to_tell": 2}, "mean_difference": -8.33, "mean_absolute_difference_as_percent_of_the_mean_size": 7.0, "mean_absolute_difference_in_changes_between_members_as_percent_of_their_mean_size": 75.0}, "optB88-vdW against rev-vdW-DF2": {"on_each_member's_sign": {"agree": 3, "disagree": 0}, "on_each_pair's_order": {"agree": 2, "disagree": 0, "too_close_to_tell": 1}, "mean_difference": 16.7, "mean_absolute_difference_as_percent_of_the_mean_size": 4.7, "mean_absolute_difference_in_changes_between_members_as_percent_of_their_mean_size": 50.0}, "RPBE against rev-vdW-DF2": {"on_each_member's_sign": {"agree": 3, "disagree": 0}, "on_each_pair's_order": {"agree": 2, "disagree": 0, "too_close_to_tell": 1}, "mean_difference": 83.3, "mean_absolute_difference_as_percent_of_the_mean_size": 23.4, "mean_absolute_difference_in_changes_between_members_as_percent_of_their_mean_size": 75.0}}}, {"quantity": "the lowest temperature at which one dose of the precursor by itself leaves a C atom a nm² in broken ligands, in K", "methods_and_checks": ["Our own mean-field simulations of thermal ALD on one face of the film, every 25 °C from 50 to 650 °C, with rate constants from plane-wave DFT: rev-vdW-DF2's structures and vibrations, and each functional's single points. Doses are 10 Pa of the precursor for 2 s and 100 Pa of each co-reactant for 10 s. optB88-vdW is close kin to rev-vdW-DF2, and RPBE has no dispersion, which can give a molecule a false barrier to landing. The model has only the film's own surface and buries free carbon only where a quantity says so, so it can miss the decomposition that ends a real window. It assumes that by-products never return, so that an uphill cycle can run, that a dose of Si or B limits itself, and that just one layer of a compound film can react in a cycle, and mixes freely. It also assumes that H and a co-reactant's own species don't crowd the precursor's, though in DFT's layers they do. Many windows rest on that, so a note gives rev-vdW-DF2's value with shared crowding where it differs. Each cycle has its own list of steps, whose choice can change a carbon-bearing precursor's growth hundreds of times, and decide whether there is any. A full layer can jam, since a step's products need their whole size in it, which can give a false lack of growth. Growth can be very sensitive to those sizes: making one residue 7% smaller cut one cycle's a hundredfold, and giving fragments that differ only in H their own sizes, in place of one, moved some onsets by over 200 K, in several functionals alike. Growth counts as the film's where it's near its composition, the precursor doesn't go on depositing with its residues, and no one foreign solid stays favoured, with over one atom a nm² of its foreign elements on the face, through all the doses (in unlimited growth, the precursor's) of the last cycle, or of most of the last ones where they swing. One usually is after some dose, so a real film may be impure. Growth doesn't count as self-limited where a longer dose of the precursor, or of a co-reactant with Al or Zn, was found to raise the deposit steeply, to several layers. All four functionals put every checked deposition from a halide, a carbonyl or RuO4 too far uphill, by about half of its enthalpy's mean size, so a lack of growth, or etching, may be false even where they agree. This model missed our pass mark against published processes (70% of each outcome right, and temperatures within 50 K, better than guessing their median and 75% in order). So did an earlier version, whose cases guided its changes. It ran at its own doses, on flat faces, and is fitted to no case, but wasn't built blind to any. Growth counted, self-limited or not, at any temperature that the paper tried, unless one foreign solid stayed favoured. The figures are rev-vdW-DF2's. Its new cases are too few for a pass. Of 6 processes that grew the metal, it grew it in 3, but all of those are just old cases with one more dose. In 6 that grew an oxide or a nitride, it grew no metal, but nothing else either. For 7 precursors, its temperatures of decomposition were a mean 219 K from the published ones (42% of the absolute temperature; +162 K with its sign), or 120 K (23%; +40 K) if their carbon can become graphite, against 85 K for guessing their median. Many of the published ones are only upper bounds, and one is disputed. On the old cases, which are no test of the changes, it grew the metal in 19 of the 24 that did (RPBE in 4, and rev-vdW-DF2 in 2 if every adsorbate crowds every other), and wrongly in 3 of the 11 that didn't. It was off by 78 K (16%; +58 K) in 18 lowest reported temperatures of growth, against 47 K for guessing, and by 267 K (50%; +255 K) in 8 of decomposition, or 126 K (24%; +37 K) with graphite, against 86 K. Temperatures outside 50 to 650 °C count as those ends, and without graphite 9 of the 15 precursors didn't decompose below 650 °C. Most of the processes that grew the metal burn the ligands of Ru, Rh or Ir, and none confirms the model's growth from a chloride, or of a silicide or an aluminide. The model also missed our pass mark on published processes for Co, Cu, Ni, Pt, W and four nitrides, with no silicide or aluminide among them. They were listed beforehand, but the model was then changed after runs on closely related cycles, and a few weren't calculated. In rev-vdW-DF2 it grew the metal in 13 of 15 that did (7 if every adsorbate crowds every other, and 4 in RPBE), though two of those were only a Cu precursor's own decomposition. The count stayed at 13 until more of nitrogen's steps were added, which made it 14, but that came after these results had been seen, so the gain is no test. It grew the metal in just 2 of 12 more that had been set aside as poorer tests. It grew a conducting nitride in 2 of 10 that did, and only from 450 °C. Of 28 that gave an oxide, another nitride or nothing, it wrongly grew the conductor in 11 (4 with that crowding), and nothing in 14. With O₂ or O₃ as the only co-reactant, all 12 processes of Co, Cu, Ni and W really gave oxides, but it gave the metal in 7. It was off by a mean 122 K (23% of the absolute temperature; +89 K with its sign) in 11 lowest reported temperatures of growth, most of all on the nitrides, against 79 K for guessing their median. In 11 temperatures of decomposition, many only bounds and none on Cu or Ni, it was off by 264 K (51%; +264 K), or 135 K (26%; +84 K) with graphite, against 66 K. Those figures count as 650 °C the 2 that didn't grow below that, and the 7 that didn't decompose (1 with graphite)."], "members": [{"member": "Rh(100)", "note": "Perhaps lower in rev-vdW-DF2, r²SCAN+rVV10, optB88-vdW and RPBE. The precursor's carbon has no sink in the model's main runs, so any that stays shuts the face, and limits the growth by assumption. A lack of deposition by the precursor alone, or a window's upper end, is therefore no sign that it's stable. In the other limit, if its carbon can also become graphite with no barrier, which may be too easy, the precursor alone still stops up to 650 °C in rev-vdW-DF2. Other residues, or fragments that don't reach bare C, can still shut the face, so that is no sign of stability either. Near or below the simulated amounts of O*, DFT's layers rebuild the face or react, so their saturation is unsure, and a real face may go on reacting.", "rev-vdW-DF2": 323.0, "r²SCAN+rVV10": 323.0, "optB88-vdW": 323.0, "RPBE": 323.0}, {"member": "Rh(111)", "note": "Perhaps lower in rev-vdW-DF2 and optB88-vdW. The precursor's carbon has no sink in the model's main runs, so any that stays shuts the face, and limits the growth by assumption. A lack of deposition by the precursor alone, or a window's upper end, is therefore no sign that it's stable. In the other limit, if its carbon can also become graphite with no barrier, which may be too easy, the precursor alone still stops up to 650 °C in rev-vdW-DF2. Other residues, or fragments that don't reach bare C, can still shut the face, so that is no sign of stability either.", "rev-vdW-DF2": 323.0, "r²SCAN+rVV10": 348.0, "optB88-vdW": 323.0, "RPBE": 498.0}, {"member": "Rh(211)", "note": "Perhaps lower in rev-vdW-DF2, r²SCAN+rVV10, optB88-vdW and RPBE. In the model all sites are alike, and each fragment and top has the best place that was found, so on this face every site can act as the step's edge, and the terraces have no paths of their own. As the precursor lands, a ligand already lets go of much of its hold on the metal, so its binding includes that, and its first barriers aren't those of the whole molecule. Whether a search finds such a form is partly chance, and can make similar precursors' binding differ by over 2 eV. The precursor's carbon has no sink in the model's main runs, so any that stays shuts the face, and limits the growth by assumption. A lack of deposition by the precursor alone, or a window's upper end, is therefore no sign that it's stable. In the other limit, if its carbon can also become graphite with no barrier, which may be too easy, the precursor alone still stops up to 650 °C in rev-vdW-DF2. Other residues, or fragments that don't reach bare C, can still shut the face, so that is no sign of stability either. Near or below the simulated amounts of O*, DFT's layers rebuild the face or react, so their saturation is unsure, and a real face may go on reacting.", "rev-vdW-DF2": 323.0, "r²SCAN+rVV10": 323.0, "optB88-vdW": 323.0, "RPBE": 323.0}], "agreement": {"margin": 25.0, "all methods but RPBE": {"on_each_member's_sign": {"agree": 3, "disagree": 0}, "on_each_pair's_order": {"agree": 0, "disagree": 0, "too_close_to_tell": 3}}, "all methods": {"on_each_member's_sign": {"agree": 3, "disagree": 0}, "on_each_pair's_order": {"agree": 0, "disagree": 0, "too_close_to_tell": 3}}, "r²SCAN+rVV10 against rev-vdW-DF2": {"on_each_member's_sign": {"agree": 3, "disagree": 0}, "on_each_pair's_order": {"agree": 0, "disagree": 0, "too_close_to_tell": 3}, "mean_difference": 8.33, "mean_absolute_difference_as_percent_of_the_mean_size": 2.6, "mean_absolute_difference_in_changes_between_members_as_percent_of_their_mean_size": null}, "optB88-vdW against rev-vdW-DF2": {"on_each_member's_sign": {"agree": 3, "disagree": 0}, "on_each_pair's_order": {"agree": 0, "disagree": 0, "too_close_to_tell": 3}, "mean_difference": 0.0, "mean_absolute_difference_as_percent_of_the_mean_size": 0.0, "mean_absolute_difference_in_changes_between_members_as_percent_of_their_mean_size": null}, "RPBE against rev-vdW-DF2": {"on_each_member's_sign": {"agree": 3, "disagree": 0}, "on_each_pair's_order": {"agree": 0, "disagree": 0, "too_close_to_tell": 3}, "mean_difference": 58.3, "mean_absolute_difference_as_percent_of_the_mean_size": 18.1, "mean_absolute_difference_in_changes_between_members_as_percent_of_their_mean_size": null}}}, {"quantity": "the width of the film's window of self-limited growth up to 400 °C, in K (25 for each temperature in it)", "methods_and_checks": ["Our own mean-field simulations of thermal ALD on one face of the film, every 25 °C from 50 to 650 °C, with rate constants from plane-wave DFT: rev-vdW-DF2's structures and vibrations, and each functional's single points. Doses are 10 Pa of the precursor for 2 s and 100 Pa of each co-reactant for 10 s. optB88-vdW is close kin to rev-vdW-DF2, and RPBE has no dispersion, which can give a molecule a false barrier to landing. The model has only the film's own surface and buries free carbon only where a quantity says so, so it can miss the decomposition that ends a real window. It assumes that by-products never return, so that an uphill cycle can run, that a dose of Si or B limits itself, and that just one layer of a compound film can react in a cycle, and mixes freely. It also assumes that H and a co-reactant's own species don't crowd the precursor's, though in DFT's layers they do. Many windows rest on that, so a note gives rev-vdW-DF2's value with shared crowding where it differs. Each cycle has its own list of steps, whose choice can change a carbon-bearing precursor's growth hundreds of times, and decide whether there is any. A full layer can jam, since a step's products need their whole size in it, which can give a false lack of growth. Growth can be very sensitive to those sizes: making one residue 7% smaller cut one cycle's a hundredfold, and giving fragments that differ only in H their own sizes, in place of one, moved some onsets by over 200 K, in several functionals alike. Growth counts as the film's where it's near its composition, the precursor doesn't go on depositing with its residues, and no one foreign solid stays favoured, with over one atom a nm² of its foreign elements on the face, through all the doses (in unlimited growth, the precursor's) of the last cycle, or of most of the last ones where they swing. One usually is after some dose, so a real film may be impure. Growth doesn't count as self-limited where a longer dose of the precursor, or of a co-reactant with Al or Zn, was found to raise the deposit steeply, to several layers. All four functionals put every checked deposition from a halide, a carbonyl or RuO4 too far uphill, by about half of its enthalpy's mean size, so a lack of growth, or etching, may be false even where they agree. This model missed our pass mark against published processes (70% of each outcome right, and temperatures within 50 K, better than guessing their median and 75% in order). So did an earlier version, whose cases guided its changes. It ran at its own doses, on flat faces, and is fitted to no case, but wasn't built blind to any. Growth counted, self-limited or not, at any temperature that the paper tried, unless one foreign solid stayed favoured. The figures are rev-vdW-DF2's. Its new cases are too few for a pass. Of 6 processes that grew the metal, it grew it in 3, but all of those are just old cases with one more dose. In 6 that grew an oxide or a nitride, it grew no metal, but nothing else either. For 7 precursors, its temperatures of decomposition were a mean 219 K from the published ones (42% of the absolute temperature; +162 K with its sign), or 120 K (23%; +40 K) if their carbon can become graphite, against 85 K for guessing their median. Many of the published ones are only upper bounds, and one is disputed. On the old cases, which are no test of the changes, it grew the metal in 19 of the 24 that did (RPBE in 4, and rev-vdW-DF2 in 2 if every adsorbate crowds every other), and wrongly in 3 of the 11 that didn't. It was off by 78 K (16%; +58 K) in 18 lowest reported temperatures of growth, against 47 K for guessing, and by 267 K (50%; +255 K) in 8 of decomposition, or 126 K (24%; +37 K) with graphite, against 86 K. Temperatures outside 50 to 650 °C count as those ends, and without graphite 9 of the 15 precursors didn't decompose below 650 °C. Most of the processes that grew the metal burn the ligands of Ru, Rh or Ir, and none confirms the model's growth from a chloride, or of a silicide or an aluminide. The model also missed our pass mark on published processes for Co, Cu, Ni, Pt, W and four nitrides, with no silicide or aluminide among them. They were listed beforehand, but the model was then changed after runs on closely related cycles, and a few weren't calculated. In rev-vdW-DF2 it grew the metal in 13 of 15 that did (7 if every adsorbate crowds every other, and 4 in RPBE), though two of those were only a Cu precursor's own decomposition. The count stayed at 13 until more of nitrogen's steps were added, which made it 14, but that came after these results had been seen, so the gain is no test. It grew the metal in just 2 of 12 more that had been set aside as poorer tests. It grew a conducting nitride in 2 of 10 that did, and only from 450 °C. Of 28 that gave an oxide, another nitride or nothing, it wrongly grew the conductor in 11 (4 with that crowding), and nothing in 14. With O₂ or O₃ as the only co-reactant, all 12 processes of Co, Cu, Ni and W really gave oxides, but it gave the metal in 7. It was off by a mean 122 K (23% of the absolute temperature; +89 K with its sign) in 11 lowest reported temperatures of growth, most of all on the nitrides, against 79 K for guessing their median. In 11 temperatures of decomposition, many only bounds and none on Cu or Ni, it was off by 264 K (51%; +264 K), or 135 K (26%; +84 K) with graphite, against 66 K. Those figures count as 650 °C the 2 that didn't grow below that, and the 7 that didn't decompose (1 with graphite)."], "members": [{"member": "Rh(100)", "note": "With shared crowding, 325 K. At 225 °C rev-vdW-DF2 favours solid RhO2 after O3, by 0.50 eV an atom. The model keeps such atoms on top, for another dose to remove, so a real film may be less pure, or that solid. The precursor's carbon has no sink in the model's main runs, so any that stays shuts the face, and limits the growth by assumption. A lack of deposition by the precursor alone, or a window's upper end, is therefore no sign that it's stable. In the other limit, if its carbon can also become graphite with no barrier, which may be too easy, the precursor alone still stops up to 650 °C in rev-vdW-DF2. Other residues, or fragments that don't reach bare C, can still shut the face, so that is no sign of stability either. RhO2 leaves as fast as its vapour pressure in the model allows at 350 to 450 °C in RPBE. That rate is an upper bound, and the pressure can be several powers of ten off, so any etching, onset or end of growth there is unsure. At 150 to 200 and 250 °C in rev-vdW-DF2; 50 and 200 °C in r²SCAN+rVV10; 175 to 250 °C in optB88-vdW the cycles don't settle, but swing, and their mean is given. Such swings need the model's uniform layer, and may not be real. Up to 400 °C the film is etched as RhO2 in only some functionals (400 °C in RPBE), so that may be their error. At 400 °C that gas's vapour pressure is about 1e-16 Pa in rev-vdW-DF2, 1e-21 Pa in r²SCAN+rVV10, 1e-17 Pa in optB88-vdW and 1e-4 Pa in RPBE. Near or below the simulated amounts of O*, DFT's layers rebuild the face or react, so their saturation is unsure, and a real face may go on reacting.", "rev-vdW-DF2": 375.0, "r²SCAN+rVV10": 375.0, "optB88-vdW": 375.0, "RPBE": 275.0}, {"member": "Rh(111)", "note": "With shared crowding, 150 K. At 225 °C rev-vdW-DF2 favours solid C after Rh(hfac)(CO)2, by 0.74 eV an atom; and RhO2 after O3, by 1.27 eV an atom. The model keeps such atoms on top, for another dose to remove, so a real film may be less pure, or that solid. The precursor's carbon has no sink in the model's main runs, so any that stays shuts the face, and limits the growth by assumption. A lack of deposition by the precursor alone, or a window's upper end, is therefore no sign that it's stable. In the other limit, if its carbon can also become graphite with no barrier, which may be too easy, the precursor alone still stops up to 650 °C in rev-vdW-DF2. Other residues, or fragments that don't reach bare C, can still shut the face, so that is no sign of stability either.", "rev-vdW-DF2": 375.0, "r²SCAN+rVV10": 350.0, "optB88-vdW": 325.0, "RPBE": 300.0}, {"member": "Rh(211)", "note": "With shared crowding, 175 K. At 275 °C rev-vdW-DF2 favours solid C after Rh(hfac)(CO)2, by 0.69 eV an atom; and RhO2 after O3, by 1.03 eV an atom. The model keeps such atoms on top, for another dose to remove, so a real film may be less pure, or that solid. In the model all sites are alike, and each fragment and top has the best place that was found, so on this face every site can act as the step's edge, and the terraces have no paths of their own. As the precursor lands, a ligand already lets go of much of its hold on the metal, so its binding includes that, and its first barriers aren't those of the whole molecule. Whether a search finds such a form is partly chance, and can make similar precursors' binding differ by over 2 eV. The precursor's carbon has no sink in the model's main runs, so any that stays shuts the face, and limits the growth by assumption. A lack of deposition by the precursor alone, or a window's upper end, is therefore no sign that it's stable. In the other limit, if its carbon can also become graphite with no barrier, which may be too easy, the precursor alone still stops up to 650 °C in rev-vdW-DF2. Other residues, or fragments that don't reach bare C, can still shut the face, so that is no sign of stability either. RhO2 leaves as fast as its vapour pressure in the model allows at 375 to 650 °C in RPBE. That rate is an upper bound, and the pressure can be several powers of ten off, so any etching, onset or end of growth there is unsure. At 175 °C in optB88-vdW the cycles don't settle, but swing, and their mean is given. Such swings need the model's uniform layer, and may not be real. Up to 400 °C the film is etched as RhO2 in only some functionals (400 °C in RPBE), so that may be their error. At 400 °C that gas's vapour pressure is about 1e-16 Pa in rev-vdW-DF2, 1e-21 Pa in r²SCAN+rVV10, 1e-17 Pa in optB88-vdW and 1e-4 Pa in RPBE. Near or below the simulated amounts of O*, DFT's layers rebuild the face or react, so their saturation is unsure, and a real face may go on reacting.", "rev-vdW-DF2": 275.0, "r²SCAN+rVV10": 325.0, "optB88-vdW": 275.0, "RPBE": 125.0}], "agreement": {"margin": 25.0, "all methods but RPBE": {"on_each_member's_sign": {"agree": 3, "disagree": 0}, "on_each_pair's_order": {"agree": 1, "disagree": 0, "too_close_to_tell": 2}}, "all methods": {"on_each_member's_sign": {"agree": 3, "disagree": 0}, "on_each_pair's_order": {"agree": 1, "disagree": 0, "too_close_to_tell": 2}}, "r²SCAN+rVV10 against rev-vdW-DF2": {"on_each_member's_sign": {"agree": 3, "disagree": 0}, "on_each_pair's_order": {"agree": 1, "disagree": 0, "too_close_to_tell": 2}, "mean_difference": 8.33, "mean_absolute_difference_as_percent_of_the_mean_size": 7.3, "mean_absolute_difference_in_changes_between_members_as_percent_of_their_mean_size": 75.0}, "optB88-vdW against rev-vdW-DF2": {"on_each_member's_sign": {"agree": 3, "disagree": 0}, "on_each_pair's_order": {"agree": 2, "disagree": 0, "too_close_to_tell": 1}, "mean_difference": -16.7, "mean_absolute_difference_as_percent_of_the_mean_size": 4.9, "mean_absolute_difference_in_changes_between_members_as_percent_of_their_mean_size": 50.0}, "RPBE against rev-vdW-DF2": {"on_each_member's_sign": {"agree": 3, "disagree": 0}, "on_each_pair's_order": {"agree": 2, "disagree": 0, "too_close_to_tell": 1}, "mean_difference": -108.0, "mean_absolute_difference_as_percent_of_the_mean_size": 31.7, "mean_absolute_difference_in_changes_between_members_as_percent_of_their_mean_size": 75.0}}}]}